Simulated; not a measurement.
{"formula": "Ti6MnP2", "space_group": "P-62m", "property": "magnetic ground state among collinear orders", "method": {"name": "r²SCAN", "program": "dft", "known_error": "On metals of V to Ni other than oxides and halides in our tests, it told rightly whether a magnet has a net moment or is an antiferromagnet in 82 of 96, made strong magnets' net moments 14% too large on average, and gave moments to 13 of 22 that have no magnetic order. Its competing phases and elements may have used any of our builds. Put on one zero, their energies agreed within 0.13 meV per atom in nine of ten, but about one magnetic run in fifty ended in another state."}, "notes": ["The moments are spins alone, and a site's is that within a sphere whose radius is about 0.4 of its atom's shortest bond.", "A label such as Ti1 counts that element's sites, in the structure's order.", "The polarisation is averaged over about 0.1 eV.", "Moments that are too large can reverse the polarisation's sign, as they do in iron.", "In our tests r²SCAN made most magnetic metals' net moments too large, a few by over half. A weak moment can be several times too large, and even a large one may not be real."], "caution": "Some of these results are doubtful; see the notes after them.", "structure": {"cell": {"a": 6.766, "c": 3.397}, "sites": [["Ti", "3f", 0.4173, 0, 0], ["Ti", "3g", 0.7464, 0, 0.5], ["Mn", "1a", 0, 0, 0], ["P", "2d", "1/3", "2/3", 0.5]], "relaxed_in": "r²SCAN", "starting_structure": "a guess, made by putting other elements into a structure that a learned potential had relaxed, and scaling its cell"}, "values": {"magnetic_order": "ferromagnetic", "kind_of_order_is_decided_in_this_method": true, "net_moment_μB_per_formula_unit": 3.28, "magnetisation_T": 0.28, "site_moments_μB": {"Ti1": 0.24, "Ti2": 0.11, "Mn": 1.88}, "spin_polarisation_at_fermi_level_percent": 11, "list_of_orders": [{"order": "parallel spins", "energy_meV_per_magnetic_atom": 0}, {"order": "spins opposed in none of the Mn–Mn pairs at 3.40 Å and 1/3 at 6.77 Å", "energy_meV_per_magnetic_atom": 13.8}, {"order": "spins opposed in none of the Mn–Mn pairs at 3.40 Å and 2/3 at 6.77 Å", "energy_meV_per_magnetic_atom": 28}, {"order": "spins opposed in half of the Mn–Mn pairs at 3.40 Å and none at 6.77 Å", "energy_meV_per_magnetic_atom": 64}, {"order": "spins opposed in all of the Mn–Mn pairs at 3.40 Å and none at 6.77 Å", "energy_meV_per_magnetic_atom": 105}]}, "ground_state": {"method": "r²SCAN", "program": "dft", "energy_above_hull_meV_per_atom": 84}, "notes_on_the_results": {"notes": ["By their coarse meshes of k-points, the list's energies can be several meV off.", "This is the lowest state found from 12 collinear starts. The list's distances and energies, per Mn, are from rougher runs with fewer k-points, on the structure relaxed from parallel spins. With the two compared states relaxed and with the full k-points, the best other state of short period (spins opposed in none of the pairs at 3.40 Å and 2/3 at 6.77 Å) lies 24 meV per Mn higher. An order that turns over less often, as with two layers up and two down, or unevenly, as with one spin in four, lies closer to parallel spins, at +13.1 meV per Mn with the full k-points, but isn't counted as the best other state. The list leaves out further states, from +81 up."]}}